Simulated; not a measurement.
{"formula": "LaCuSi2", "space_group": "Cmcm", "property": "orbital make-up of the electronic states", "method": {"name": "r²SCAN, with Löwdin's projections of the states", "program": "our DFT code", "known_error": "In our tests on 61 crystals, our DFT code and VASP agreed within 0.05 eV on a centre and 1 point on a share nine times in ten, but another choice of orbitals often changes a share by 10 to 60% of itself, and typically moves a centre by 0.1 eV, or by 0.3 for an early metal's d and 0.7 for a metal's p."}, "notes": ["Our DFT code projects the states on free atoms' orbitals, made orthogonal by Löwdin's method, and our own script averages over energy, so counts and shares are approximate.", "A shell's centre is the mean energy of the middle 80% of its filled states, over all its element's atoms, and its marks are the means around their 10% and 90% points. Its count includes its share of the bonds, so a formally empty shell has one too.", "Energies are from the Fermi level, and states are counted down to −12 eV, or −17 for La 5d and Si 3p. A shell may have gaps between its marks, so its centre is a mean and needn't be a level. Weight in a distant band can pull a mark far out, and the centre too.", "Densities of states are of both spins, and are converged to about 5%, except beside narrow peaks and in dips. Those at the Fermi level are averaged over about 0.1 eV, so beside a steep edge they take in its tail.", "The rest of the states lies in shells that aren't named, such as most elements' outer s, or in no orbital, as between the atoms. Most metals' empty p shells aren't projected on, so their neighbours' counts and shares take in part of that weight.", "The d shell of La is wide enough to take in part of the neighbours' states, so its weight in the filled states and at the Fermi level can be too high.", "The f shell of La is empty in the free atom, so its count is mixed in from other states, and its weight in the filled states and at the Fermi level depends much on the projection."], "structure": {"cell": {"a": 4.27, "b": 16.742, "c": 4.178}, "sites": [["La", "4c", 0, 0.1051, 0.25], ["Cu", "4c", 0, 0.751, 0.25], ["Si", "4c", 0, 0.3218, 0.25], ["Si", "4c", 0, 0.4647, 0.25]], "relaxed_in": "r²SCAN", "starting_structure": "a guess, made by putting other elements into another crystal's structure, and relaxing or resizing it with learned potentials"}, "values": {"filled_shells": {"La 5d": {"electrons_per_atom": 2.4, "centre_eV": -2.89, "lower_mark_eV": -8.4, "upper_mark_eV": -0.7}, "La 4f": {"electrons_per_atom": 0.2, "centre_eV": -2.07, "lower_mark_eV": -6.0, "upper_mark_eV": -0.2}, "Cu 3d": {"electrons_per_atom": 9.7, "centre_eV": -3.81, "lower_mark_eV": -4.7, "upper_mark_eV": -2.6}, "Si 3p": {"electrons_per_atom": 2.9, "centre_eV": -3.62, "lower_mark_eV": -7.4, "upper_mark_eV": -1.2}}, "states_at_the_fermi_level_per_eV_per_atom": 0.25, "mean_states_per_eV_per_atom_in_ranges_from_the_fermi_level": {"−1.5 to 0 eV": 0.35, "−0.3 to 0 eV": 0.24, "0 to 0.3 eV": 0.3, "0 to 1.5 eV": 0.45}, "shares_at_the_fermi_level_percent": {"Si 3p": 38, "La 5d": 28, "La 4f": 11, "Cu 3d": 6, "the rest": 17}, "states_at_the_fermi_level_per_eV_per_atom_of_its_element": {"La 5d": 0.28, "La 4f": 0.11, "Cu 3d": 0.065, "Si 3p": 0.2}}, "ground_state": {"method": "r²SCAN", "program": "our DFT code", "energy_above_hull_meV_per_atom": 3, "magnetic_order": "none"}, "notes_on_the_results": {"notes": ["Within 1.5 eV of the Fermi level the density of states, per eV and atom and averaged over about 0.1 eV, is highest (0.62) at +1.25 eV. Within 1.5 eV of the Fermi level it is lowest (0.22) at −0.50 eV."]}, "run_times": {"this_property": ["Our DFT code, r²SCAN single point with density of states (8 atoms, 9×9×9 k-mesh, 16×16×16 k-mesh for the density of states): 24 s on 16 vCPUs (AMD EPYC)."]}}